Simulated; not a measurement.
{"formula": "La4Ni2Sn5", "space_group": "C2/m", "property": "plasma frequency and Fermi velocity", "method": {"name": "r²SCAN", "program": "The DFT code and BoltzTraP2 26.3.1", "known_error": "In our tests on 28 metals, its plasma frequencies missed the measured ones by 13% in the median and were mostly too high, most of all in the magnets Fe and FeSn, at 1.7 and 2.6 times the measured."}, "notes": ["BoltzTraP2 interpolated the bands from 205 irreducible k-points. The sums over the Fermi surface are at 300 K, without spin–orbit coupling. The plasma frequency is Drude's, unscreened. All electrons are taken to have one mean free path λ, which isn't calculated. Correlations that make electrons heavier are left out."], "structure": {"cell": {"a": 14.509, "b": 4.628, "c": 11.142, "beta": 129.49}, "sites": [["La", "4i", 0.0615, 0, 0.7216], ["La", "4i", 0.3352, 0, 0.7185], ["Ni", "4i", 0.2276, 0, 0.1338], ["Sn", "2a", 0, 0, 0], ["Sn", "4i", 0.3469, 0, 0.0226], ["Sn", "4i", 0.3723, 0, 0.4398]], "relaxed_in": "r²SCAN", "starting_structure": "a guess, made by putting other elements into another crystal's structure, and relaxing or resizing it with learned potentials"}, "values": {"plasma_frequency_eV": 2.62, "rms_fermi_velocity_1e5_m_per_s": 3.55, "resistivity_times_mean_free_path_1e-16_ohm_m2": 27.0, "lowest_plasma_frequency_eV": 1.6, "highest_plasma_frequency_eV": 3.04, "resistivity_times_mean_free_path_along_best_axis_1e-16_ohm_m2": 20.3, "resistivity_times_mean_free_path_along_worst_axis_1e-16_ohm_m2": 66.1}, "ground_state": {"method": "r²SCAN", "program": "dft", "energy_above_hull_meV_per_atom": 0, "magnetic_order": "none"}, "notes_on_the_results": {"notes": ["The plasma frequency is 3.04 eV at 6° from a, 2.97 along b and 1.60 at 6° from the normal to the ab plane, with a root mean square of 2.62. On their own k-mesh, these sums have 0.55 states per eV and atom at the Fermi level.", "The resistivity times λ is 20.3 × 10⁻¹⁶ Ω m² at 7° from a, 21.5 along b and 66.1 at 7° from the normal to the ab plane, with a harmonic mean of 27.0."]}, "run_times": {"this_property": ["r²SCAN single point with band energies, 3 runs (11 atoms, 180 k-points): from 16 s (bands at 86 k-points) to 30 s (bands at 320 k-points) on 16 vCPUs (AMD EPYC), summing to 72 s.", "BoltzTraP2, band interpolation and Boltzmann transport, 2 runs (11 atoms, 7 bands): 3 s (205 irreducible k-points) and 4 s (86 irreducible k-points) on 4 vCPUs (AMD EPYC).", "Together these used 20 vCPU-minutes."]}}